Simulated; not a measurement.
{"what": "One F atom of 5 eV hits bare Mo(110), along the normal, as an ion from a plasma would", "aimed_at": "a point 0.1 Å from the highest Mo atom", "series": "Other records change one of the energy, the projectile, the angle, the aim and the surface.", "method": "Born–Oppenheimer dynamics on r²SCAN forces from plane-wave PAW DFT in VASP, at a cutoff of 400 eV, with the PAW files Mo_sv_GW and F_GW_new, the Γ point, Gaussian smearing of 0.2 eV and no dipole correction. Our script moved the atoms by velocity Verlet, with a varying time step. The slab was relaxed in r²SCAN, to forces of 0.03 eV/Å, and starts at rest, with no thermal or zero-point motion. The F arrives as a neutral atom with 5 eV far from the surface, and stands for an ion that has been neutralised on its way in. It starts 1.0 Å beyond a bond's length, without spin, which the metal would soon quench, and at the speed that gives the total energy of the spin-polarised atom far away. The atoms at the slab's back are on weak springs, with friction and a mass of at least 16 daltons, so that they take up the shock as a deep solid would. Atoms over 5.4 Å to the side of the first contact have a weaker friction, which takes up what would have spread sideways, unless the projectile has touched them or they're off their sites. Spin-polarised states are tried as atoms come loose, but only for H and for those with two or more unpaired electrons when free, and not always for fast ones, which can be taken out from 1 Å beyond a bond's length. If a trial's state is lower, and the atom or group that gains the moment is loose, that gets the difference back as motion, having been pulled back by too high a state. Otherwise the difference is lost. Whatever comes clear of the slab is taken out of the cell, and its energy is corrected for the rest of its way by calculating it and the slab apart. The run ends 60 fs after the last atom had 1 eV or was on its way out, or at a limit of time or steps. It goes on for up to 510 fs after the hardest collision while a halogen, or a projectile heavier than He, is driven in and most of the energy is potential, since it may then rebound. If a bond has changed, an atom other than H is over 2 Å from its place, or the slab has gained or lost an atom, it's then relaxed with its back held, which is a sudden quench.", "surface": "The slab was cut from the bulk crystal, with 5 atomic layers. The lowest 2 are held at the bulk's places. For this impact it was repeated sideways, to 2.17 times the area. The cell is Mo₁₃₀, over 182 Å², and 8.8 Å thick. Here only 26 atoms count as its back, and the rest are free.", "known_errors": "This is one trajectory, and no yield or mean. The first collision changes smoothly with the aim and the energy, but what leaves and what damage stays can change wholly with a shift of a few tenths of an Å, as a real surface's vibrations would bring. The surface is undamaged, where one under a plasma is soon disordered. The electrons stay in their ground state, so an ion's neutralisation energy and any heating of the electrons are left out. The usual cells' sizes and frictions were tested with the learned potential NEP89 and a ZBL repulsion, on 780 impacts of Ar at 25 to 75 eV on 13 surfaces, against cells of about 800 to 1,500 atoms, which for the amorphous ones were wider but no deeper. The projectile's fate was the same in 97%, and the energy that it kept differed by a mean 0.4% of the impact's. Where either cell lost an atom off its top, both lost as many in about 70%. The counts of broken bonds differed by 28% of their mean. This sort of impact hasn't been checked against measurements.", "doubts": ["Some of these results are doubtful; see the notes after them."], "depths": "Depths count down from the host's top, which is the highest atom of its own elements in the slab at rest, outside any loose molecule, and are negative above that. Bonds are judged by distance.", "first_atoms_near_the_line_of_flight_in_r²SCAN": [{"atom": "Mo", "depth_Å": 0.0, "off_the_line_by_Å": 0.1, "bonded_to": "10 Mo", "its_shortest_bond_Å": 2.64, "Bader_charge_e": -0.06}, {"atom": "Mo", "depth_Å": 2.12, "off_the_line_by_Å": 1.47, "bonded_to": "14 Mo", "its_shortest_bond_Å": 2.64, "Bader_charge_e": 0.06}, {"atom": "Mo", "depth_Å": 2.12, "off_the_line_by_Å": 1.67, "bonded_to": "14 Mo", "its_shortest_bond_Å": 2.64, "Bader_charge_e": 0.06}, {"atom": "Mo", "depth_Å": 4.37, "off_the_line_by_Å": 0.1, "bonded_to": "14 Mo", "its_shortest_bond_Å": 2.72, "Bader_charge_e": 0.02}], "outcome_in_r²SCAN": "The F is reflected, and keeps 1.86 eV (37.1% of its energy). Nothing else leaves within 111 fs. No bond is left broken or new.", "the_trajectory_in_r²SCAN": {"fs": 111, "steps": 51, "the_projectile's_greatest_depth_Å": -1.37, "its_closest_approaches_Å": {"Mo": 1.37}, "what_came_clear": [{"what": "F", "through": "the top", "clear_after_fs": 41, "kinetic_energy_far_away_eV": 1.86, "degrees_from_the_normal": 14, "turned_by_degrees": 166, "cost_of_the_rest_of_its_way_when_taken_out_eV": 2.39}], "greatest_kinetic_energy_of_one_of_the_slab's_atoms_eV": {"Mo": {"in_the_trajectory": 3.48, "from_a_head-on_collision_of_two_free_atoms": 2.76}}, "where_the_energy_is_at_the_end_eV": {"the_motion_of_all_that_left": 1.86, "the_motion_of_all_that_stayed": 0.99, "potential_energy": 2.17, "taken_up_by_friction": 0.02, "lost_by_the_total's_error": -0.04}, "some_steps": {"columns": ["fs", "the projectile's depth, Å", "its kinetic energy, eV", "its nearest atom, Å", "the slab's kinetic energy, eV", "the potential energy, eV"], "rows": [[1.1, -3.06, 7.26, "Mo 3.06", 0.0, -2.26], [8.1, -2.43, 8.68, "Mo 2.42", 0.02, -3.71], [14.6, -1.79, 9.16, "Mo 1.77", 0.05, -4.29], [21.1, -1.37, 0.04, "Mo 1.37", 0.92, 4.09], [26.3, -1.6, 5.07, "Mo 1.71", 3.46, -3.6], [34.7, -2.23, 5.06, "Mo 2.56", 2.86, -2.91], [75.1, null, null, null, 1.15, 2.01]]}}, "the_hardest_collision": {"about": "The step with the greatest force on the projectile, before anything had left. Its potential energy counts from the slab at rest and the projectile far away, and is a single point in each method on r²SCAN's structures. ", "fs": 21.1, "depth_Å": -1.37, "nearest_atom": "Mo", "distance_Å": 1.37, "r²SCAN_force_eV_per_Å": 48.4, "the_projectile's_kinetic_energy_eV": 0.04, "potential_energy_eV": {"r²SCAN": 4.09, "r²SCAN+rVV10": 4.0, "PBEsol": 3.46, "RPBE": 4.61}, "the_methods'_spread": "1.15 eV, which is 23% of the impact's energy"}, "starting_structure": {"about": "36 atoms at and beneath the first contact, relaxed in r²SCAN. All places are in Cartesian Å, with x and y from the aim, and z from the host's top. The line of flight crosses x = y = 0 at z = 0.00.", "cell": [[8.532, -10.725, 0.0], [13.745, 4.022, 0.0], [0.0, 0.0, 22.8]], "atoms": ["Mo -0.09 -0.03 0.00", "Mo 2.28 -1.37 0.00", "Mo 0.38 2.65 0.00", "Mo -0.57 -2.71 0.00", "Mo -2.46 1.31 0.00", "Mo 2.75 1.31 0.00", "Mo -2.94 -1.37 0.00", "Mo 1.80 -4.06 0.00", "Mo -1.99 3.99 0.00", "Mo 5.12 -0.03 0.00", "Mo 3.22 3.99 0.00", "Mo -3.41 -4.06 0.00", "Mo -5.31 -0.03 0.00", "Mo 4.65 -2.72 0.00", "Mo 0.85 5.33 0.00", "Mo 1.33 0.64 -2.12", "Mo -1.52 -0.70 -2.12", "Mo 0.85 -2.04 -2.12", "Mo -1.04 1.98 -2.12", "Mo 3.70 -0.70 -2.12", "Mo 1.80 3.32 -2.12", "Mo -1.99 -3.39 -2.12", "Mo -3.89 0.64 -2.12", "Mo 4.17 1.98 -2.12", "Mo 3.22 -3.39 -2.12", "Mo -0.57 4.66 -2.12", "Mo 0.38 -4.73 -2.12", "Mo -3.41 3.32 -2.12", "Mo -4.36 -2.04 -2.12", "Mo -0.09 -0.03 -4.37", "Mo 2.28 -1.37 -4.37", "Mo 0.38 2.65 -4.37", "Mo -0.57 -2.71 -4.37", "Mo -2.46 1.31 -4.37", "Mo 2.75 1.31 -4.37", "Mo -2.94 -1.37 -4.37"]}, "notes_on_the_results": {"doubts": ["The total energy fell by up to 0.13 eV (3% of the impact's energy). By the end it was only 0.04 eV off."]}, "run_times": ["r²SCAN relaxation in VASP, 2 runs (130 atoms): 4,029 to 4,378 s each on 32 vCPUs (AMD EPYC).", "single points of a free atom or molecule in VASP, in several spin states (r²SCAN) (1 atoms): 80 s on 16 vCPUs (AMD EPYC).", "a leg of a r²SCAN trajectory in VASP, 2 runs (131 atoms): 2,788 to 13,597 s each on 32 vCPUs (AMD EPYC).", "single points in VASP (r²SCAN, r²SCAN+rVV10, PBEsol, RPBE), 2 runs (130 to 131 atoms): 1,496 to 2,795 s each on 32 vCPUs (AMD EPYC).", "single points of a free atom or molecule in VASP, in several spin states (r²SCAN, r²SCAN+rVV10, PBEsol, RPBE) (1 atoms): 267 s on 16 vCPUs (AMD EPYC).", "r²SCAN single point in VASP, with Bader's charges by critic2 (130 atoms): 1,314 s on 32 vCPUs (AMD EPYC)."]}